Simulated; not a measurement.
{"formula": "Fr3RhCl6", "space_group": "C2/m", "property": "orbital make-up of the electronic states", "method": {"name": "r²SCAN+rVV10, with Löwdin's projections of the states", "program": "our DFT code", "known_error": "In our tests on 61 crystals, our DFT code and VASP agreed within 0.05 eV on a centre and 1 point on a share nine times in ten, but another choice of orbitals often changes a share by 10 to 60% of itself, and typically moves a centre by 0.1 eV, or by 0.3 for an early metal's d and 0.7 for a metal's p."}, "notes": ["Our DFT code projects the states on free atoms' orbitals, made orthogonal by Löwdin's method, and our own script averages over energy, so counts and shares are approximate.", "A shell's centre is the mean energy of the middle 80% of its filled states, over all its element's atoms, and its marks are the means around their 10% and 90% points. Its count includes its share of the bonds, so a formally empty shell has one too.", "Energies are from the valence-band top, and states are counted down to −12 eV, or −17 for Cl 3p. A shell may have gaps between its marks, so its centre is a mean and needn't be a level. Weight in a distant band can pull a mark far out, and the centre too.", "The shares of the highest filled and the lowest empty state are means over any states that are degenerate with them. Those within 0.3 eV can differ, since a flatter band nearby can outweigh that state.", "The rest of the states lies in shells that aren't named, such as most elements' outer s, or in no orbital, as between the atoms. Most metals' empty p shells aren't projected on, so their neighbours' counts and shares take in part of that weight.", "The values leave out spin–orbit coupling.", "The remaining notes are on the crystal's structure and ground state.", "Nearly all the compounds of Fr from which the hull is built are copies of like elements' compounds, so a missing competing phase is likelier than usual.", "In our tests on compounds of Rh, Ir, Pd, Pt or Au with oxygen or a halogen, the gap in r²SCAN+rVV10 was typically 30 to 50% narrower than HSE06's, which may itself be too wide."], "structure": {"cell": {"a": 13.254, "b": 7.564, "c": 8.145, "beta": 123.23}, "sites": [["Fr", "2a", 0, 0, 0], ["Fr", "4i", 0.2393, 0, 0.7405], ["Rh", "2d", 0, 0.5, 0.5], ["Cl", "4i", 0.2958, 0, 0.24], ["Cl", "8j", 0.0382, 0.2814, 0.3363]], "relaxed_in": "r²SCAN+rVV10", "starting_structure": "a guess, made by putting other elements into another crystal's structure, with its cell estimated from like compounds, by learned potentials and a fit to DFT's volumes"}, "values": {"filled_shells": {"Rh 4d": {"electrons_per_atom": 7.6, "centre_eV": -1.81, "lower_mark_eV": -4.0, "upper_mark_eV": 0.0}, "Cl 3p": {"electrons_per_atom": 5.6, "centre_eV": -2.17, "lower_mark_eV": -4.1, "upper_mark_eV": -0.8}}, "shares_within_0.3_eV_of_the_valence_band_top_percent": {"Rh 4d": 63, "Cl 3p": 34, "the rest": 3}, "shares_within_0.3_eV_of_the_conduction_band_bottom_percent": {"Rh 4d": 51, "Cl 3p": 39, "the rest": 10}, "shares_of_the_highest_filled_state_percent": {"Rh 4d": 62, "Cl 3p": 36, "the rest": 1}, "shares_of_the_lowest_empty_state_percent": {"Rh 4d": 51, "Cl 3p": 34, "the rest": 15}}, "ground_state": {"method": "r²SCAN+rVV10", "program": "our DFT code", "energy_above_hull_meV_per_atom": 36, "magnetic_order": "none"}, "run_times": {"this_property": ["Our DFT code, r²SCAN+rVV10 single point with density of states (10 atoms, 5×5×5 k-mesh, 10×10×10 k-mesh for the density of states): 1.8 min on 16 vCPUs (Intel Xeon)."]}}